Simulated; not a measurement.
{"formula": "La3Au4Ga7", "space_group": "C2/m", "property": "orbital make-up of the electronic states", "method": {"name": "r²SCAN, with Löwdin's projections of the states", "program": "our DFT code", "known_error": "In our tests on 61 crystals, our DFT code and VASP agreed within 0.05 eV on a centre and 1 point on a share nine times in ten, but another choice of orbitals often changes a share by 10 to 60% of itself, and typically moves a centre by 0.1 eV, or by 0.3 for an early metal's d and 0.7 for a metal's p."}, "notes": ["Our DFT code projects the states on free atoms' orbitals, made orthogonal by Löwdin's method, and our own script averages over energy, so counts and shares are approximate.", "A shell's centre is the mean energy of the middle 80% of its filled states, over all its element's atoms, and its marks are the means around their 10% and 90% points. Its count includes its share of the bonds, so a formally empty shell has one too.", "Energies are from the Fermi level, and states are counted down to −12 eV, or −17 for La 5d, Ga 4s and Ga 4p. A shell may have gaps between its marks, so its centre is a mean and needn't be a level. Weight in a distant band can pull a mark far out, and the centre too.", "Densities of states are of both spins, and are converged to about 5%, except beside narrow peaks and in dips. Those at the Fermi level are averaged over about 0.1 eV, so beside a steep edge they take in its tail.", "The rest of the states lies in shells that aren't named, such as most elements' outer s, or in no orbital, as between the atoms. Most metals' empty p shells aren't projected on, so their neighbours' counts and shares take in part of that weight.", "The d shell of La is wide enough to take in part of the neighbours' states, so its weight in the filled states and at the Fermi level can be too high.", "The f shell of La is empty in the free atom, so its count is mixed in from other states, and its weight in the filled states and at the Fermi level depends much on the projection.", "These states are calculated without spin–orbit coupling, which would split Au 5d."], "structure": {"cell": {"a": 16.507, "b": 4.486, "c": 9.749, "beta": 126.42}, "sites": [["La", "2a", 0, 0, 0], ["La", "4i", 0.3144, 0, 0.312], ["Au", "4i", 0.137, 0, 0.4071], ["Au", "4i", 0.347, 0, 0.981], ["Ga", "2c", 0, 0, 0.5], ["Ga", "4i", 0.1531, 0, 0.8793], ["Ga", "4i", 0.33, 0, 0.6974], ["Ga", "4i", 0.494, 0, 0.7084]], "relaxed_in": "r²SCAN", "starting_structure": "a guess, made by putting other elements into a known structure and scaling its cell"}, "values": {"filled_shells": {"La 5d": {"electrons_per_atom": 2.2, "centre_eV": -2.68, "lower_mark_eV": -7.2, "upper_mark_eV": -0.3}, "La 4f": {"electrons_per_atom": 0.2, "centre_eV": -1.95, "lower_mark_eV": -5.6, "upper_mark_eV": -0.2}, "Au 5d": {"electrons_per_atom": 9.5, "centre_eV": -5.22, "lower_mark_eV": -6.3, "upper_mark_eV": -3.9}, "Ga 4s": {"electrons_per_atom": 1.2, "centre_eV": -6.26, "lower_mark_eV": -9.0, "upper_mark_eV": -2.0}, "Ga 4p": {"electrons_per_atom": 2.1, "centre_eV": -3.0, "lower_mark_eV": -7.2, "upper_mark_eV": -0.5}}, "states_at_the_fermi_level_per_eV_per_atom": 0.36, "mean_states_per_eV_per_atom_in_ranges_from_the_fermi_level": {"−1.5 to 0 eV": 0.5, "−0.3 to 0 eV": 0.4, "0 to 0.3 eV": 0.37, "0 to 1.5 eV": 0.4}, "shares_at_the_fermi_level_percent": {"Ga 4p": 40, "La 5d": 34, "Ga 4s": 7, "Au 5d": 6, "La 4f": 5, "the rest": 8}, "states_at_the_fermi_level_per_eV_per_atom_of_its_element": {"La 5d": 0.57, "La 4f": 0.086, "Au 5d": 0.08, "Ga 4s": 0.05, "Ga 4p": 0.29}}, "ground_state": {"method": "r²SCAN", "program": "our DFT code", "energy_above_hull_meV_per_atom": 64, "magnetic_order": "none"}, "notes_on_the_results": {"notes": ["Within 1.5 eV of the Fermi level the density of states, per eV and atom and averaged over about 0.1 eV, is highest (0.57) at −0.45 eV. Within 1.5 eV of the Fermi level it is lowest (0.35) at +0.95 eV."]}, "run_times": {"this_property": ["Our DFT code, r²SCAN single point with density of states (14 atoms, 9×9×9 k-mesh, 16×16×16 k-mesh for the density of states): 8.9 min on 16 vCPUs (Intel Xeon)."]}}